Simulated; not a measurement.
{"formula": "Sr3PdGa10O20", "space_group": "C2/m", "property": "pair of antisites", "of": {"defect": "Ga and Pd on each other's sites", "charge": 0}, "method": {"name": "r²SCAN supercell, relaxed in a fixed cell", "program": "dft", "known_error": "It wasn't checked against measurement; in our tests larger cells changed it by up to 0.52 eV, and may change it by more where the two atoms aren't neighbours or leave their sites."}, "notes": ["Two nearby atoms of unlike elements, from among Ga, Pd and Sr, were exchanged in a supercell of 102 atoms that repeats every 11.6 Å, and all atoms were relaxed in the fixed cell.", "Only the neutral defect was calculated, though in a crystal with a gap a charged one may cost less.", "An element's sites are numbered in the order in which the structure lists them.", "The remaining notes are on the crystal's structure and ground state.", "In our tests on compounds of Rh, Ir, Pd, Pt or Au with oxygen or a halogen, the gap in r²SCAN was typically 30 to 50% narrower than HSE06's, which may itself be too wide."], "structure": {"cell": {"a": 15.509, "b": 11.621, "c": 5.153, "beta": 108.75}, "sites": [["Sr", "2a", 0, 0, 0], ["Sr", "4i", 0.2749, 0, 0.291], ["Pd", "2b", 0, 0.5, 0], ["Ga", "4h", 0, 0.3672, 0.5], ["Ga", "8j", 0.1385, 0.2838, 0.168], ["Ga", "8j", 0.1424, 0.1361, 0.6549], ["O", "4i", 0.0943, 0, 0.4948], ["O", "4i", 0.4326, 0, 0.6019], ["O", "8j", 0.0752, 0.382, 0.8876], ["O", "8j", 0.0802, 0.2528, 0.4248], ["O", "8j", 0.1408, 0.1407, 0.011], ["O", "8j", 0.2407, 0.3632, 0.3493]], "relaxed_in": "r²SCAN", "starting_structure": "a guess, made by putting other elements into another crystal's structure, and relaxing or resizing it with learned potentials"}, "values": {"energy_to_exchange_two_nearby_atoms_eV": 0.46}, "ground_state": {"method": "r²SCAN", "program": "dft", "energy_above_hull_meV_per_atom": 0, "magnetic_order": "none"}, "notes_on_the_results": {"notes": ["The cheapest pair is Ga1–Pd (3.00 Å), whose exchange takes 0.46 eV.", "The mean distance to the atoms that were nearest to each site goes from 1.98 to 2.00 Å with Pd on Ga1's site (6 O) and from 2.00 to 1.99 Å with Ga on Pd's site (6 O).", "The crystal's gap in r²SCAN is 2.45 eV, and the swap leaves 2.0 empty states in it, about 2.1 eV above the valence band. Further empty levels lie down to about 0.2 eV under the conduction band.", "A learned potential (PET-OMat) gave DFT its first guess, and found no other low minimum by pushing the atoms around this pair, leaving aside any in which it goes back. Further pairs were relaxed only with that potential, which puts Ga3–Pd (5.33 Å), Ga2–Pd (3.24 Å), Ga3–Pd (5.42 Å) and 14 more higher, though it can misrank them."]}, "run_times": {"this_property": ["The learned potential PET-OMat, relaxations of a supercell with an antisite pair (102 atoms, 18 defect positions): 4.6 min on 16 vCPUs (AMD EPYC).", "r²SCAN relaxation in a fixed cell, 2 runs (102 atoms, 4 k-points): 40 s (6 steps) and 43 s (7 steps) on 16 vCPUs (AMD EPYC).", "r²SCAN single point, 4 runs: from 11 s (34 atoms, 48 k-points) to 71 s (102 atoms, 16 k-points) on 16 vCPUs (AMD EPYC), summing to 2.5 min.", "r²SCAN single point (34 atoms, 12 k-points): 11 s on 4 vCPUs (AMD EPYC).", "Together these used 2.3 vCPU-hours.", "Its runs, timed or not, include those on the perfect crystal."]}}